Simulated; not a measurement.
{"film": "Mo3Si", "space_group": "Pm-3n (223)", "method": "Exact exchange with the random phase approximation (RPA) on PBEsol's orbitals, in our DFT code, on rev-vdW-DF2's structures, with a screening cutoff of 400 eV whose convergence wasn't tested. Fermi–Dirac smearing of 0.1 eV is roughly taken out by the mean of the energy and the free energy, which wasn't tested against narrower widths. The RPA's values haven't been checked against measurements. The functionals beside it: Plane-wave PAW DFT in our DFT code, with no Hubbard U or spin–orbit coupling. rev-vdW-DF2 made the structures, and the other functionals are single points on those. Each energy had a search for lower electronic states, and is extrapolated to no smearing. optB88-vdW is close kin to rev-vdW-DF2, so their agreement shows little, and RPBE has no dispersion, which leaves layered and molecular crystals strained or unbound. VASP repeats three of the functionals on the same structures and meshes, at 600 eV, with its GW datasets for the transition metals, as the lower of runs with and without spin.", "static_energy_of_formation_from_the_solid_elements_in_eV_an_atom": {"by_mesh": [{"k_meshes": {"Mo3Si": "5×5×5", "Mo": "9×9×9", "Si": "7×7×7"}, "RPA": -0.304}, {"k_meshes": {"Mo3Si": "6×6×6", "Mo": "12×12×12", "Si": "9×9×9"}, "RPA": -0.303}, {"k_meshes": {"Mo3Si": "7×7×7", "Mo": "15×15×15", "Si": "11×11×11"}, "RPA": -0.301}], "functionals": {"rev-vdW-DF2": -0.301, "r²SCAN+rVV10": -0.342, "optB88-vdW": -0.249, "RPBE": -0.311}, "functionals_in_VASP": {"rev-vdW-DF2": -0.309, "r²SCAN+rVV10": -0.339, "optB88-vdW": -0.251}}, "VASP's_as_a_percentage_of_dft's": {"rev-vdW-DF2": 102.7, "r²SCAN+rVV10": 99.1, "optB88-vdW": 100.8}, "functionals_as_percentages_of_the_RPA_on_its_finest_mesh": {"rev-vdW-DF2": 100, "r²SCAN+rVV10": 114, "optB88-vdW": 83, "RPBE": 103}, "structure_in_rev-vdW-DF2": {"cell": {"a_Å": 4.891, "b_Å": 4.891, "c_Å": 4.891, "alpha": 90.0, "beta": 90.0, "gamma": 90.0}, "fractional_positions": "Si 0.5000 0.5000 0.5000; Si 0.0000 0.0000 0.0000; Mo 0.0000 0.5000 0.2500; Mo 0.0000 0.5000 0.7500; Mo 0.5000 0.7500 0.0000; Mo 0.5000 0.2500 0.0000; Mo 0.7500 0.0000 0.5000; Mo 0.2500 0.0000 0.5000"}, "run_times": ["the RPA on PBEsol's orbitals, in our DFT code, 8 runs (1 to 8 atoms): 8 to 13 s each on one H100.", "the RPA on PBEsol's orbitals, in our DFT code (8 atoms): 16 s on one H200."]}